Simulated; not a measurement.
{"series": "Paramagnetic Fe on a cation's site, where that cation's formal charge and the defect's charge add to +5, with S = 7/2", "what_changes": "the host or the site, and with them perhaps the atom that holds the spin", "about": "These values are gathered from the members' own records, and the series may have further members that aren't given here. A pair of members is compared in the methods that have both. The methods disagree on it if two put it in opposite orders, each by more than any stated margin, and it's otherwise too close to tell if one is within that margin. Signs are counted likewise. A percentage is null where the mean size is within the margin. Agreement between methods doesn't show that they're right.", "quantities": [{"quantity": "the isotropic hyperfine coupling of ⁵⁷Fe, in MHz", "methods_and_checks": ["These are calculated by DFT in VASP, in HSE06, a dielectric-dependent PBE0, r²SCAN and PBEsol, all at HSE06's static structure, with no spin–orbit coupling. Even in the hybrids, a small isotropic part can be off by tens of per cent or more for that reason, as each record's tests on radicals show. Each cell has one k-point. For the same spin density a coupling goes as 1/S. Against measured couplings, HSE06's median error in size was 7% for nuclei other than transition-metal guests' own, which passed our check, and 39% for those, which missed it: d³ and d⁵ ions were too small, and the d⁷ and d⁸ ions of Co, Ni and Cu too large."], "members": [{"member": "Fe_Hf(+1) in hafnon, HfSiO₄", "HSE06": -16.3, "DD-PBE0": -16.5, "PBEsol": -13.1}, {"member": "Fe_La(+2) in hexagonal La₂O₃", "HSE06": -12.8, "DD-PBE0": -12.6, "PBEsol": -9.32}]}, {"quantity": "the net spin in the space that is nearer to the guest than to any other atom, in electrons", "methods_and_checks": ["These are calculated by DFT in VASP, in HSE06, a dielectric-dependent PBE0, r²SCAN and PBEsol, all at HSE06's static structure, with no spin–orbit coupling. Even in the hybrids, a small isotropic part can be off by tens of per cent or more for that reason, as each record's tests on radicals show. Each cell has one k-point. For the same spin density a coupling goes as 1/S. Against measured couplings, HSE06's median error in size was 7% for nuclei other than transition-metal guests' own, which passed our check, and 39% for those, which missed it: d³ and d⁵ ions were too small, and the d⁷ and d⁸ ions of Co, Ni and Cu too large."], "members": [{"member": "Fe_Hf(+1) in hafnon, HfSiO₄", "HSE06": 4.34, "DD-PBE0": 4.356, "r²SCAN": 4.236, "PBEsol": 4.104}, {"member": "Fe_La(+2) in hexagonal La₂O₃", "HSE06": 4.194, "DD-PBE0": 4.172, "r²SCAN": 4.073, "PBEsol": 3.926}], "agreement": {"margin": 0.02, "all methods": {"on_each_member's_sign": {"agree": 2, "disagree": 0}, "on_each_pair's_order": {"agree": 1, "disagree": 0}}, "DD-PBE0 against HSE06": {"on_each_member's_sign": {"agree": 2, "disagree": 0}, "on_each_pair's_order": {"agree": 1, "disagree": 0}, "mean_difference": -0.003, "mean_absolute_difference_as_percent_of_the_mean_size": 0.4, "mean_absolute_difference_in_changes_between_members_as_percent_of_their_mean_size": 26.0}, "r²SCAN against HSE06": {"on_each_member's_sign": {"agree": 2, "disagree": 0}, "on_each_pair's_order": {"agree": 1, "disagree": 0}, "mean_difference": -0.112, "mean_absolute_difference_as_percent_of_the_mean_size": 2.6, "mean_absolute_difference_in_changes_between_members_as_percent_of_their_mean_size": 11.6}, "PBEsol against HSE06": {"on_each_member's_sign": {"agree": 2, "disagree": 0}, "on_each_pair's_order": {"agree": 1, "disagree": 0}, "mean_difference": -0.252, "mean_absolute_difference_as_percent_of_the_mean_size": 5.9, "mean_absolute_difference_in_changes_between_members_as_percent_of_their_mean_size": 21.9}}}]}